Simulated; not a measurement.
{"material": "P4₂/mnm MgF₂(110) on P-3m1 ZrS₂(0001)", "family": "junctions of semiconductors and insulators", "design": {"substrate": "ZrS2", "film": "MgF2", "fit": 1}, "method": "One abrupt interface between two stoichiometric slabs in vacuum, at 0 K, with the film strained to the substrate. Each crystal was relaxed beforehand in r²SCAN+rVV10 in VASP. The learned potential PET-MAD ranked its faces and endings, and with D3 chose the arrangement, and but for a ferromagnet set the film's thinning and inner displacements and each slab's far face, which DFT holds as they are. r²SCAN+rVV10 in our DFT code (PAW, 480 eV, dipole correction) relaxed up to 6 Å on each side of the interface, and the same atoms of each slab alone, for up to three pairs of endings. The values are those of the pair with the highest work of separation less what its two cuts cost in the potential. Band edges are those of the unstrained bulk crystals in HSE06, plus any spin–orbit shift from r²SCAN in VASP, lined up by the atoms' potentials in each slab's middle, and followed to the interface along any field there.", "check_against_measurements": {"summary": "The valence offsets were compared with published measurements on 103 pairs, whatever face was measured, and the conduction offsets on 40, many of them derived from measured gaps. They were 0.91 and 0.93 eV off (root mean square). Half of the valence offsets were within 0.38 eV, but 19 missed by over 1 eV, and the worst by 3.9 eV. Sorted afterwards, those with a face that is said to be made neutral by a partly filled plane, or with a warning of a field, did no better than predicting no change, and those with a gap of over 6 eV were about 1.2 eV off. The work and the dipole are unchecked. About a fifth of the library was added after this comparison: most of its magnets, ordered alloys and semimetals, every crystal of over 24 atoms, and those with Pr, Nd or a noble gas.", "properties": {"valence offset": {"bar": "missed, with a mean error in a change of 0.92 eV, against a bar of 0.35 and 1.76 for predicting no change", "least_change_taken_as_resolved": "0.95 eV"}, "conduction offset": {"bar": "missed, with a mean error in a change of 0.70 eV, against a bar of 0.35 and 1.42 for predicting no change", "least_change_taken_as_resolved": "0.95 eV"}}}, "warnings": ["Nothing tests whether the two crystals would react, or whether this interface could be grown. Other faces, endings or oxygen contents can give very different values."], "substrate": {"formula": "ZrS2", "space_group": "P-3m1", "lattice_lengths_A": [3.678, 3.678, 5.856], "face": "(0001)", "cells_in_the_ending": 1, "outer_planes_before_relaxing": "S, Zr at 1.4 Å, S at 2.9 Å", "hse06_gap_eV": 1.67, "spin_orbit_coupling_included": true, "bare_ionisation_energy_eV": 6.84, "bare_electron_affinity_eV": 5.17}, "film": {"formula": "MgF2", "space_group": "P4_2/mnm", "lattice_lengths_A": [4.586, 4.586, 3.027], "face": "(110)", "cells_in_the_ending": 1, "outer_planes_before_relaxing": "F, Mg₂F₂ at 1.3 Å, F at 2.6 Å", "hse06_gap_eV": 9.63, "spin_orbit_coupling_included": false, "bare_ionisation_energy_eV": 11.63, "bare_electron_affinity_eV": 2.0}, "fit": "5 cells of MgF₂(110) on 8 of ZrS₂(0001), with [1-10] along [1-100], in 93.7 Å² and 276 atoms; the film is strained by −1.8% and −2.8% in the plane and +1.1% along its normal", "values": {"valence_offset_eV": -4.68, "conduction_offset_eV": 3.28, "work_of_separation_J_per_m2": 0.23, "shortest_distance_across_A": 2.88, "interface_dipole_eV": 0.11, "alignment": "straddling (type I), with the lower conduction edge in ZrS₂ and the higher valence edge in ZrS₂"}, "standard_errors": {}, "definitions": {"valence_offset_eV": "The film's valence edge less the substrate's.", "conduction_offset_eV": "The film's conduction edge less the substrate's.", "work_of_separation_J_per_m2": "The energy to part the interface into two relaxed slabs, with the film still strained.", "shortest_distance_across_A": "The shortest distance between an atom of the substrate and one of the film.", "interface_dipole_eV": "How far joining raises the film's levels against the substrate's, from where a common vacuum level puts them."}, "search": ["the learned potential PET-MAD, with D3's dispersion, relaxed 32 placings, and has a work of separation of 0.28 J/m² for this one", "ZrS₂ ends, before relaxing and in one cell of its face, in S, Zr at 1.4 Å, S at 2.9 Å", "MgF₂ ends, before relaxing and in one cell of its face, in F, Mg₂F₂ at 1.3 Å, F at 2.6 Å"], "other_endings": [], "bonding": "shortest distance across 2.88 Å (F–S, the film's atom first); contacts within 1.17 times their covalent radii and 0.7 Å of both atoms' shortest: none", "structure": {"cell_A": [[0.0, 6.37, 0.0], [-14.712, 0.0, 0.0], [0.0, 0.0, 56.0]], "symbols": "S Zr S S Zr S S Zr S S Zr S S Zr S S Zr S S Zr S S Zr S S Zr S S Zr S S Zr S S Zr S S Zr S S Zr S S Zr S S Zr S S Zr S S Zr S S Zr S S Zr S S Zr S S Zr S S Zr S S Zr S S Zr S S Zr S S Zr S S Zr S S Zr S S Zr S S Zr S S Zr S F Mg Mg F F F F Mg Mg F F F F Mg Mg F F F F Mg Mg F F F F Mg Mg F F F F Mg Mg F F F F Mg Mg F F F F Mg Mg F F F F Mg Mg F F F F Mg Mg F F F F Mg Mg F F F F Mg Mg F F F F Mg Mg F F F F Mg Mg F F F F Mg Mg F F F F Mg Mg F F F F Mg Mg F F F F Mg Mg F F F F Mg Mg F F F F Mg Mg F F F F Mg Mg F F F F Mg Mg F F F F Mg Mg F F F F Mg Mg F F F F Mg Mg F F F F Mg Mg F F F F Mg Mg F F F F Mg Mg F F F F Mg Mg F F F F Mg Mg F F F", "substrate_atoms": 96, "positions_from_the_learned_potential_A": [[-9.2, 1.05, 7.11], [-11.04, 6.36, 8.55], [-11.03, 2.12, 9.99], [-9.19, 1.06, 12.91], [-11.03, -0.0, 14.35], [-11.03, 2.12, 15.79], [-9.19, 1.06, 18.76], [-11.03, -0.0, 20.2], [-11.03, 2.12, 21.65], [-9.18, 1.11, 24.56], [-11.02, 0.02, 25.97], [-11.02, 2.12, 27.47], [-11.03, 4.24, 7.11], [-12.88, 3.17, 8.55], [-12.87, 5.3, 9.99], [-11.03, 4.25, 12.91], [-12.87, 3.19, 14.35], [-12.87, 5.31, 15.79], [-11.03, 4.25, 18.76], [-12.87, 3.19, 20.2], [-12.87, 5.31, 21.65], [-11.03, 4.24, 24.59], [-12.86, 3.21, 26.07], [-12.85, 5.38, 27.42], [-5.52, 1.05, 7.11], [-7.36, 6.36, 8.55], [-7.36, 2.12, 9.99], [-5.52, 1.06, 12.91], [-7.36, -0.0, 14.35], [-7.36, 2.12, 15.79], [-5.52, 1.06, 18.76], [-7.36, -0.0, 20.2], [-7.36, 2.12, 21.65], [-5.5, 1.12, 24.57], [-7.35, 0.01, 25.97], [-7.35, 2.11, 27.47], [-7.36, 4.24, 7.11], [-9.2, 3.17, 8.55], [-9.19, 5.3, 9.99], [-7.36, 4.25, 12.91], [-9.19, 3.19, 14.35], [-9.19, 5.31, 15.79], [-7.36, 4.25, 18.76], [-9.19, 3.19, 20.2], [-9.19, 5.31, 21.65], [-7.34, 4.24, 24.59], [-9.19, 3.21, 26.06], [-9.18, 5.36, 27.42], [-1.84, 1.05, 7.11], [-3.68, 6.36, 8.55], [-3.68, 2.12, 9.99], [-1.84, 1.06, 12.91], [-3.68, -0.0, 14.35], [-3.68, 2.12, 15.79], [-1.84, 1.06, 18.76], [-3.68, -0.0, 20.2], [-3.68, 2.12, 21.65], [-1.83, 1.13, 24.58], [-3.67, 0.02, 25.98], [-3.67, 2.12, 27.48], [-3.68, 4.24, 7.11], [-5.52, 3.17, 8.55], [-5.52, 5.3, 9.99], [-3.68, 4.25, 12.91], [-5.52, 3.19, 14.35], [-5.52, 5.31, 15.79], [-3.68, 4.25, 18.76], [-5.52, 3.19, 20.2], [-5.52, 5.31, 21.65], [-3.66, 4.24, 24.6], [-5.51, 3.21, 26.07], [-5.52, 5.37, 27.42], [-12.87, 1.05, 7.11], [-0.0, 6.36, 8.55], [-0.0, 2.12, 9.99], [-12.87, 1.06, 12.91], [0.0, 0.0, 14.35], [0.0, 2.12, 15.79], [-12.87, 1.06, 18.76], [0.0, 0.0, 20.2], [0.0, 2.12, 21.65], [-12.87, 1.12, 24.57], [-14.7, 0.02, 25.98], [-14.7, 2.12, 27.49], [-0.0, 4.24, 7.11], [-1.84, 3.17, 8.55], [-1.84, 5.3, 9.99], [0.0, 4.25, 12.91], [-1.84, 3.19, 14.35], [-1.84, 5.31, 15.79], [0.0, 4.25, 18.76], [-1.84, 3.19, 20.2], [-1.84, 5.31, 21.65], [-14.7, 4.24, 24.61], [-1.83, 3.21, 26.08], [-1.83, 5.38, 27.43], [-10.59, 0.85, 48.89], [-10.59, 4.03, 47.42], [-12.06, 0.84, 47.71], [-12.06, 2.81, 47.64], [-12.06, 5.24, 47.67], [-10.59, 0.83, 46.28], [-10.59, 4.03, 45.52], [-10.59, 0.84, 44.3], [-12.06, 4.03, 44.2], [-12.06, 5.94, 44.25], [-12.06, 2.11, 44.26], [-10.59, 4.03, 42.93], [-10.59, 0.84, 42.26], [-10.59, 4.02, 40.96], [-12.06, 0.84, 40.96], [-12.06, 2.76, 40.96], [-12.06, 5.29, 40.96], [-10.59, 0.84, 39.65], [-10.59, 4.02, 38.98], [-10.59, 0.84, 37.68], [-12.06, 4.02, 37.68], [-12.06, 5.94, 37.68], [-12.06, 2.1, 37.68], [-10.59, 4.03, 36.37], [-10.59, 0.84, 35.7], [-10.59, 4.02, 34.36], [-12.06, 0.83, 34.42], [-12.06, 2.75, 34.36], [-12.05, 5.29, 34.41], [-10.59, 0.82, 33.1], [-10.59, 4.06, 32.38], [-10.59, 0.85, 31.17], [-12.07, 4.04, 30.98], [-12.07, 6.01, 30.92], [-12.06, 2.07, 31.07], [-10.61, 4.03, 29.79], [-13.53, 0.85, 48.89], [-13.53, 4.03, 47.42], [-0.29, 0.84, 47.71], [-0.29, 2.81, 47.64], [-0.29, 5.24, 47.67], [-13.53, 0.83, 46.28], [-13.53, 4.03, 45.52], [-13.53, 0.84, 44.3], [-0.29, 4.03, 44.2], [-0.29, 5.94, 44.25], [-0.29, 2.11, 44.26], [-13.53, 4.03, 42.93], [-13.53, 0.84, 42.26], [-13.53, 4.02, 40.96], [-0.29, 0.84, 40.96], [-0.29, 2.76, 40.96], [-0.29, 5.29, 40.96], [-13.53, 0.84, 39.65], [-13.53, 4.02, 38.98], [-13.53, 0.84, 37.68], [-0.29, 4.02, 37.68], [-0.29, 5.94, 37.68], [-0.29, 2.1, 37.68], [-13.53, 4.03, 36.37], [-13.53, 0.84, 35.7], [-13.53, 4.03, 34.37], [-0.29, 0.83, 34.42], [-0.29, 2.75, 34.35], [-0.29, 5.29, 34.43], [-13.53, 0.78, 33.11], [-13.53, 4.11, 32.39], [-13.53, 0.84, 31.19], [-0.3, 4.03, 31.0], [-0.3, 6.01, 30.85], [-0.28, 2.07, 31.16], [-13.55, 3.91, 29.82], [-1.76, 0.85, 48.89], [-1.76, 4.03, 47.42], [-3.23, 0.84, 47.71], [-3.23, 2.81, 47.64], [-3.23, 5.24, 47.67], [-1.76, 0.83, 46.28], [-1.76, 4.03, 45.52], [-1.76, 0.84, 44.3], [-3.23, 4.03, 44.2], [-3.23, 5.94, 44.25], [-3.23, 2.11, 44.26], [-1.76, 4.03, 42.93], [-1.76, 0.84, 42.26], [-1.76, 4.02, 40.96], [-3.23, 0.84, 40.96], [-3.23, 2.76, 40.96], [-3.23, 5.29, 40.96], [-1.76, 0.84, 39.65], [-1.76, 4.02, 38.98], [-1.76, 0.84, 37.68], [-3.23, 4.02, 37.68], [-3.23, 5.94, 37.68], [-3.23, 2.1, 37.68], [-1.76, 4.03, 36.37], [-1.76, 0.84, 35.7], [-1.76, 4.03, 34.37], [-3.23, 0.83, 34.42], [-3.23, 2.75, 34.36], [-3.24, 5.29, 34.43], [-1.76, 0.77, 33.1], [-1.76, 4.13, 32.4], [-1.76, 0.86, 31.18], [-3.23, 4.03, 31.0], [-3.22, 6.01, 30.86], [-3.24, 2.07, 31.15], [-1.76, 3.83, 29.84], [-4.7, 0.85, 48.89], [-4.7, 4.03, 47.42], [-6.17, 0.84, 47.71], [-6.18, 2.81, 47.64], [-6.17, 5.24, 47.67], [-4.7, 0.83, 46.28], [-4.7, 4.03, 45.52], [-4.71, 0.84, 44.3], [-6.18, 4.03, 44.2], [-6.18, 5.94, 44.25], [-6.18, 2.11, 44.26], [-4.7, 4.03, 42.93], [-4.7, 0.84, 42.26], [-4.7, 4.02, 40.96], [-6.18, 0.84, 40.96], [-6.18, 2.76, 40.96], [-6.18, 5.29, 40.96], [-4.7, 0.84, 39.65], [-4.7, 4.02, 38.98], [-4.7, 0.84, 37.68], [-6.18, 4.02, 37.68], [-6.18, 5.94, 37.68], [-6.18, 2.1, 37.68], [-4.7, 4.03, 36.37], [-4.7, 0.84, 35.7], [-4.71, 4.03, 34.37], [-6.18, 0.83, 34.42], [-6.17, 2.75, 34.37], [-6.18, 5.29, 34.41], [-4.71, 0.79, 33.1], [-4.71, 4.1, 32.39], [-4.7, 0.85, 31.18], [-6.17, 4.04, 30.97], [-6.17, 6.01, 30.93], [-6.18, 2.07, 31.04], [-4.69, 3.94, 29.81], [-7.65, 0.85, 48.89], [-7.65, 4.03, 47.42], [-9.12, 0.84, 47.71], [-9.12, 2.81, 47.64], [-9.12, 5.24, 47.67], [-7.65, 0.83, 46.28], [-7.65, 4.03, 45.52], [-7.65, 0.84, 44.3], [-9.12, 4.03, 44.2], [-9.12, 5.94, 44.25], [-9.12, 2.11, 44.26], [-7.65, 4.03, 42.93], [-7.65, 0.84, 42.26], [-7.65, 4.02, 40.96], [-9.12, 0.84, 40.96], [-9.12, 2.76, 40.96], [-9.12, 5.29, 40.96], [-7.65, 0.84, 39.65], [-7.65, 4.02, 38.98], [-7.65, 0.84, 37.68], [-9.12, 4.02, 37.68], [-9.12, 5.94, 37.68], [-9.12, 2.1, 37.68], [-7.65, 4.03, 36.37], [-7.65, 0.84, 35.7], [-7.65, 4.02, 34.36], [-9.12, 0.83, 34.42], [-9.12, 2.75, 34.37], [-9.12, 5.29, 34.4], [-7.65, 0.82, 33.1], [-7.65, 4.05, 32.38], [-7.65, 0.85, 31.17], [-9.12, 4.04, 30.96], [-9.12, 6.01, 30.96], [-9.12, 2.08, 30.99], [-7.64, 4.05, 29.79]], "relaxed_positions_A": [[-9.2, 1.05, 7.11], [-11.04, 6.36, 8.55], [-11.03, 2.12, 9.99], [-9.19, 1.06, 12.91], [-11.03, 0.0, 14.35], [-11.03, 2.12, 15.79], [-9.19, 1.06, 18.76], [-11.03, 0.0, 20.2], [-11.03, 2.12, 21.65], [-9.19, 1.12, 24.56], [-11.02, 0.02, 25.96], [-11.02, 2.11, 27.48], [-11.03, 4.24, 7.11], [-12.88, 3.17, 8.55], [-12.87, 5.3, 9.99], [-11.03, 4.25, 12.91], [-12.87, 3.19, 14.35], [-12.87, 5.31, 15.79], [-11.03, 4.25, 18.76], [-12.87, 3.19, 20.2], [-12.87, 5.31, 21.65], [-11.03, 4.24, 24.6], [-12.86, 3.22, 26.08], [-12.85, 5.38, 27.43], [-5.52, 1.05, 7.11], [-7.36, 6.36, 8.55], [-7.36, 2.12, 9.99], [-5.52, 1.06, 12.91], [-7.36, 0.0, 14.35], [-7.36, 2.12, 15.79], [-5.52, 1.06, 18.76], [-7.36, 0.0, 20.2], [-7.36, 2.12, 21.65], [-5.5, 1.13, 24.56], [-7.35, 0.02, 25.96], [-7.35, 2.11, 27.48], [-7.36, 4.24, 7.11], [-9.2, 3.17, 8.55], [-9.19, 5.3, 9.99], [-7.36, 4.25, 12.91], [-9.19, 3.19, 14.35], [-9.19, 5.31, 15.79], [-7.36, 4.25, 18.76], [-9.19, 3.19, 20.2], [-9.19, 5.31, 21.65], [-7.35, 4.24, 24.59], [-9.19, 3.22, 26.06], [-9.18, 5.37, 27.42], [-1.84, 1.05, 7.11], [-3.68, 6.36, 8.55], [-3.68, 2.12, 9.99], [-1.84, 1.06, 12.91], [-3.68, 0.0, 14.35], [-3.68, 2.12, 15.79], [-1.84, 1.06, 18.76], [-3.68, 0.0, 20.2], [-3.68, 2.12, 21.65], [-1.83, 1.13, 24.57], [-3.67, 0.03, 25.97], [-3.67, 2.12, 27.49], [-3.68, 4.24, 7.11], [-5.52, 3.17, 8.55], [-5.52, 5.3, 9.99], [-3.68, 4.25, 12.91], [-5.52, 3.19, 14.35], [-5.52, 5.31, 15.79], [-3.68, 4.25, 18.76], [-5.52, 3.19, 20.2], [-5.52, 5.31, 21.65], [-3.67, 4.25, 24.61], [-5.51, 3.22, 26.07], [-5.52, 5.38, 27.43], [-12.87, 1.05, 7.11], [-0.0, 6.36, 8.55], [-0.0, 2.12, 9.99], [-12.87, 1.06, 12.91], [0.0, 0.0, 14.35], [0.0, 2.12, 15.79], [-12.87, 1.06, 18.76], [0.0, 0.0, 20.2], [0.0, 2.12, 21.65], [-12.87, 1.13, 24.57], [-14.7, 0.03, 25.97], [-14.7, 2.12, 27.49], [-0.0, 4.24, 7.11], [-1.84, 3.17, 8.55], [-1.84, 5.3, 9.99], [0.0, 4.25, 12.91], [-1.84, 3.19, 14.35], [-1.84, 5.31, 15.79], [0.0, 4.25, 18.76], [-1.84, 3.19, 20.2], [-1.84, 5.31, 21.65], [-14.71, 4.25, 24.61], [-1.83, 3.22, 26.09], [-1.83, 5.39, 27.43], [-10.59, 0.85, 48.9], [-10.59, 4.02, 47.44], [-12.06, 0.84, 47.72], [-12.06, 2.8, 47.66], [-12.06, 5.24, 47.68], [-10.59, 0.83, 46.3], [-10.59, 4.03, 45.53], [-10.59, 0.84, 44.31], [-12.06, 4.02, 44.22], [-12.06, 5.94, 44.26], [-12.06, 2.11, 44.27], [-10.59, 4.02, 42.95], [-10.59, 0.83, 42.28], [-10.59, 4.02, 40.97], [-12.06, 0.84, 40.97], [-12.06, 2.76, 40.97], [-12.06, 5.28, 40.97], [-10.59, 0.84, 39.67], [-10.59, 4.02, 39.0], [-10.59, 0.84, 37.69], [-12.06, 4.02, 37.69], [-12.06, 5.94, 37.69], [-12.06, 2.1, 37.69], [-10.59, 4.02, 36.39], [-10.59, 0.83, 35.72], [-10.59, 4.02, 34.37], [-12.06, 0.83, 34.43], [-12.06, 2.74, 34.38], [-12.05, 5.28, 34.43], [-10.59, 0.81, 33.11], [-10.59, 4.06, 32.39], [-10.59, 0.85, 31.18], [-12.06, 4.03, 30.98], [-12.07, 6.0, 30.93], [-12.06, 2.07, 31.09], [-10.6, 4.03, 29.8], [-13.53, 0.85, 48.9], [-13.53, 4.02, 47.44], [-0.29, 0.84, 47.72], [-0.29, 2.8, 47.66], [-0.29, 5.24, 47.68], [-13.53, 0.83, 46.3], [-13.53, 4.03, 45.53], [-13.53, 0.84, 44.31], [-0.29, 4.02, 44.22], [-0.29, 5.94, 44.26], [-0.29, 2.11, 44.27], [-13.53, 4.02, 42.95], [-13.53, 0.83, 42.28], [-13.53, 4.02, 40.97], [-0.29, 0.84, 40.97], [-0.29, 2.76, 40.97], [-0.29, 5.28, 40.97], [-13.53, 0.84, 39.67], [-13.53, 4.02, 39.0], [-13.53, 0.84, 37.69], [-0.29, 4.02, 37.69], [-0.29, 5.94, 37.69], [-0.29, 2.1, 37.69], [-13.53, 4.02, 36.39], [-13.53, 0.83, 35.72], [-13.53, 4.02, 34.37], [-0.29, 0.83, 34.43], [-0.29, 2.75, 34.37], [-0.29, 5.28, 34.45], [-13.53, 0.78, 33.12], [-13.53, 4.11, 32.4], [-13.53, 0.84, 31.2], [-0.29, 4.02, 31.0], [-0.3, 6.0, 30.87], [-0.29, 2.07, 31.19], [-13.54, 3.9, 29.83], [-1.76, 0.85, 48.9], [-1.76, 4.02, 47.44], [-3.23, 0.84, 47.72], [-3.23, 2.8, 47.66], [-3.23, 5.24, 47.68], [-1.76, 0.83, 46.3], [-1.76, 4.03, 45.53], [-1.76, 0.84, 44.31], [-3.23, 4.02, 44.22], [-3.23, 5.94, 44.26], [-3.23, 2.11, 44.27], [-1.76, 4.02, 42.95], [-1.76, 0.83, 42.28], [-1.76, 4.02, 40.97], [-3.23, 0.84, 40.97], [-3.23, 2.76, 40.97], [-3.23, 5.28, 40.97], [-1.76, 0.84, 39.67], [-1.76, 4.02, 39.0], [-1.76, 0.84, 37.69], [-3.23, 4.02, 37.69], [-3.23, 5.94, 37.69], [-3.23, 2.1, 37.69], [-1.76, 4.02, 36.39], [-1.76, 0.83, 35.72], [-1.76, 4.03, 34.37], [-3.23, 0.83, 34.43], [-3.23, 2.75, 34.37], [-3.24, 5.28, 34.44], [-1.76, 0.77, 33.12], [-1.76, 4.13, 32.4], [-1.76, 0.85, 31.2], [-3.23, 4.03, 31.0], [-3.23, 6.0, 30.88], [-3.24, 2.07, 31.17], [-1.76, 3.82, 29.84], [-4.7, 0.85, 48.9], [-4.7, 4.02, 47.44], [-6.18, 0.84, 47.72], [-6.18, 2.8, 47.66], [-6.18, 5.24, 47.68], [-4.7, 0.83, 46.3], [-4.71, 4.03, 45.53], [-4.71, 0.84, 44.31], [-6.18, 4.02, 44.22], [-6.18, 5.94, 44.26], [-6.18, 2.11, 44.27], [-4.7, 4.02, 42.95], [-4.7, 0.83, 42.28], [-4.7, 4.02, 40.97], [-6.18, 0.84, 40.97], [-6.18, 2.76, 40.97], [-6.18, 5.28, 40.97], [-4.7, 0.84, 39.67], [-4.7, 4.02, 39.0], [-4.7, 0.84, 37.69], [-6.18, 4.02, 37.69], [-6.18, 5.94, 37.69], [-6.18, 2.1, 37.69], [-4.7, 4.02, 36.39], [-4.7, 0.83, 35.72], [-4.71, 4.02, 34.37], [-6.18, 0.83, 34.43], [-6.17, 2.74, 34.38], [-6.18, 5.28, 34.43], [-4.71, 0.78, 33.12], [-4.71, 4.1, 32.4], [-4.7, 0.84, 31.19], [-6.18, 4.03, 30.98], [-6.17, 6.0, 30.94], [-6.18, 2.07, 31.07], [-4.69, 3.93, 29.83], [-7.65, 0.85, 48.9], [-7.65, 4.02, 47.44], [-9.12, 0.84, 47.72], [-9.12, 2.8, 47.66], [-9.12, 5.24, 47.68], [-7.65, 0.83, 46.3], [-7.65, 4.03, 45.53], [-7.65, 0.84, 44.31], [-9.12, 4.02, 44.22], [-9.12, 5.94, 44.26], [-9.12, 2.11, 44.27], [-7.65, 4.02, 42.95], [-7.65, 0.83, 42.28], [-7.65, 4.02, 40.97], [-9.12, 0.84, 40.97], [-9.12, 2.76, 40.97], [-9.12, 5.28, 40.97], [-7.65, 0.84, 39.67], [-7.65, 4.02, 39.0], [-7.65, 0.84, 37.69], [-9.12, 4.02, 37.69], [-9.12, 5.94, 37.69], [-9.12, 2.1, 37.69], [-7.65, 4.02, 36.39], [-7.65, 0.83, 35.72], [-7.65, 4.02, 34.36], [-9.12, 0.83, 34.43], [-9.12, 2.74, 34.39], [-9.12, 5.28, 34.42], [-7.65, 0.81, 33.11], [-7.65, 4.05, 32.39], [-7.65, 0.85, 31.18], [-9.12, 4.04, 30.96], [-9.12, 6.0, 30.98], [-9.12, 2.07, 31.01], [-7.64, 4.04, 29.8]], "largest_force_eV_per_A": 0.046}, "run_times": ["structure search with the learned potential PET-MAD and D3 (276 atoms): 516 s on 16 vCPUs (AMD EPYC).", "r²SCAN+rVV10 potentials and edges of a bulk crystal in our DFT code, 2 runs (3 to 6 atoms): 3 to 11 s each on 16 vCPUs (AMD EPYC, Intel Xeon).", "HSE06 band edges of a bulk crystal in our DFT code, 2 runs (3 to 6 atoms): 5 to 8 s each on 16 vCPUs (AMD EPYC, Intel Xeon).", "r²SCAN+rVV10 relaxation of a slab in our DFT code, 3 runs (96 to 276 atoms): 80 to 902 s each on 16 vCPUs (AMD EPYC, Intel Xeon).", "r²SCAN+rVV10 single point of a slab in our DFT code, 3 runs (96 to 276 atoms): 72 to 341 s each on 16 vCPUs (AMD EPYC)."]}